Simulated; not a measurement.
{"property": "how strain changes a point defect's energies", "host": "wurtzite AlN", "formula": "AlN", "defect": "Zn on a site of Al paired with a vacancy of N", "symbol": "Zn_Al–v_N", "method": "Plane-wave PAW DFT, in a supercell of 300 sites with one k-point at Γ, Gaussian smearing of 0.01 eV and no symmetry, at 0 K and without vibrations, dispersion or spin–orbit coupling. Each charge starts from its own lowest site, structure and spin, which a search of many sites, rebonded shapes and random moves had found in r²SCAN and HSE06, without strain and with an older build. HSE06 relaxed the atoms to 0.005 eV/Å without strain, and to 0.01 at each strain of the series. DD-r²SCAN and r²SCAN each moved the atoms again, without strain. Each method has its own lattice and elastic constants, and its cutoff's middle is 510 eV in HSE06, 570 eV in DD-r²SCAN and 570 eV in r²SCAN. DD-r²SCAN is a dielectric-dependent global hybrid on r²SCAN, whose 23.6% of exact exchange is the inverse of r²SCAN's optical permittivity. G₀W₀ gives only the slope of the host's gap, on r²SCAN's orbitals and lattice and among 6×6×2 k-points, and warned that its gap or screening isn't converged. Each relaxed cell was searched for lower electronic states, with an open shell's net spin held. A strained one starts from the unstrained structure and magnetic order, so another form may come lower under strain. Dipoles come from the stress less the perfect supercell's, averaged over the defect's own symmetry. Charged formation energies have Kumagai and Oba's correction, with r²SCAN's static permittivity and its slope in the strain. Their dipoles take the band edge's own slope, in place of the program's estimated offset.", "known_error": "Against measurements, and as a share of their mean size, HSE06 missed the volumes of 12 dopants in Si, Ge, GaAs and diamond by 20% on average, the pressure shifts of 16 levels in Si, Ge, GaAs and InP by 19%, and the traceless dipoles of 6 defects in Si and diamond by 26%, with every clear sign right. Most of those levels' shifts are largely the band's own. No other host was checked, and so no oxide or nitride.", "definitions": "Strain and stress are positive in tension. The conventional cell's a lies along x and its b in the plane of x and y, and tensors are listed as xx, yy, zz, yz, xz and xy. The elastic dipole is minus the formation energy's slope in the strain, with the atoms' chemical potentials fixed. The relaxation volume is that energy's slope in the pressure, where 1 Å³ is 6.24 meV/GPa. It's the crystal's change of volume at a fixed number of sites. An atom's listed neighbours are only its nearest, and may leave out bonds that are over about a tenth longer. So these volumes and the series leave out the new site that a vacancy's atom may take elsewhere, which its formation volume and enthalpy would include. A charged defect's values depend on where its electrons go, and have the Fermi level tied to the valence band's top unless they name the conduction band. Where a strain splits either edge, dipoles and slopes take its mean, while the series takes the highest valence state and the lowest conduction one. Under biaxial strain the crystal is a film on the named plane with a free face, and under uniaxial stress a bar along the named direction with free sides, both by linear elasticity. Slopes are for the printed orientation under each equivalent plane or direction. The series takes at each sign the one that lowers the energy most, as if the defect could turn. Each charge is oriented and turned by itself, so the difference of two charges' printed slopes needn't be a level's. The values hold only for the printed form and its copies under the host's symmetry. Any form on an unlike site or along an unlike bond (basal instead of along c, or the reverse) wasn't strained, though it can lie close in energy and have slopes of the other sign.", "notes": ["By the search it can also take the charge -2 and -1, at which it wasn't strained."], "host_crystal": {"space_group": "P6_3mc", "a_b_c_Å": {"HSE06": [3.105, 3.105, 4.968], "DD-r²SCAN": [3.094, 3.094, 4.951], "r²SCAN": [3.107, 3.107, 4.979]}, "volume_per_atom_Å3": {"HSE06": 10.37, "DD-r²SCAN": 10.26, "r²SCAN": 10.41}, "bulk_modulus_GPa": {"HSE06": 212, "DD-r²SCAN": 220, "r²SCAN": 210}, "elastic_constants_in_HSE06_GPa": {"C11": 406, "C12": 140, "C13": 110, "C33": 381, "C44": 123, "C66": 133}, "band_gap_eV": {"HSE06": 5.62, "DD-r²SCAN": 6.79, "r²SCAN": 4.91}, "gap_under_pressure_meV_per_GPa": {"HSE06": 43.7, "DD-r²SCAN": 43.8, "r²SCAN": 42.1, "G₀W₀": 47.5}, "dipole_to_add_per_unit_charge_for_the_conduction_band_in_HSE06_eV": [12.2, 12.2, 4.4, 0.0, 0.0, 0.0]}, "states": [{"charge": 2, "net_spin_μB": 0, "structure_in_HSE06": {"point_group_within_0.1_Å": "m", "in_words": "One Zn has 3 N at 1.92 to 1.94 Å, and lies 0.33 Å from a site of Al, which in the perfect crystal has 4 neighbours at a mean 1.89 Å. A site of N, which in the perfect crystal has 4 neighbours at a mean 1.89 Å, is empty, with 1 Zn at 2.22 Å, 2 Al at 2.32 Å and 1 Al at 2.61 Å from its middle. The host's other largest moves are Al by 0.71 Å, Al by 0.43 Å and Al by 0.43 Å.", "nearest_atoms_Å": ["Zn -0.91 0.53 0.35", "N -0.62 2.27 -0.40", "N -2.28 -0.60 -0.40", "N -0.62 0.36 2.27", "Al 0.90 -2.72 0.38", "Al 2.81 0.58 0.38", "Al 0.90 -0.52 -2.96"]}, "Bader_charges_and_volumes_in_HSE06": "Zn +1.03 e and 13.1 Å³; the perfect host's Al +2.48 e and 3.7 Å³; the perfect host's N -2.48 e and 17.0 Å³", "elastic_dipole_eV": {"HSE06": [7.7, 8.8, 22.7, -0.5, 0.9, 1.0], "DD-r²SCAN": [7.7, 8.9, 22.8, -0.5, 0.9, 1.0], "r²SCAN": [7.4, 8.5, 22.6, -0.5, 0.9, 1.0]}, "relaxation_volume_Å3": {"HSE06": 10.4, "DD-r²SCAN": 10.0, "r²SCAN": 10.3}, "relaxation_volume_with_the_Fermi_level_at_the_conduction_band_Å3": {"HSE06": 24.3, "DD-r²SCAN": 24.1, "r²SCAN": 23.8}, "slopes_of_the_formation_energy": {"meV_per_%_of_biaxial_strain": {"(0 0 1)": {"HSE06": -34, "DD-r²SCAN": -37, "r²SCAN": -34}}, "meV_per_%_of_strain_under_uniaxial_stress": {"[1 0 0], [0 1 0]": {"HSE06": -5, "DD-r²SCAN": -6, "r²SCAN": -5}, "[1 1 0]": {"HSE06": -26, "DD-r²SCAN": -28, "r²SCAN": -26}}}}, {"charge": 1, "net_spin_μB": 1, "structure_in_HSE06": {"point_group_within_0.04_Å": "m", "in_words": "One Zn has 3 N at 1.95 to 1.97 Å, and lies 0.17 Å from a site of Al, which in the perfect crystal has 4 neighbours at a mean 1.89 Å. A site of N, which in the perfect crystal has 4 neighbours at a mean 1.89 Å, is empty, with 1 Zn at 2.05 Å, 2 Al at 2.06 Å and 1 Al at 2.30 Å from its middle. The host's other largest moves are Al by 0.40 Å. The largest moments, in μB, are 0.19 on Al, 0.19 on Al, 0.10 on Zn and 0.10 on Al.", "nearest_atoms_Å": ["Zn -0.84 0.49 0.33", "N -0.69 2.30 -0.37", "N -2.34 -0.55 -0.37", "N -0.69 0.40 2.29", "Al 0.84 -2.44 0.32", "Al 2.53 0.49 0.32", "Al 0.83 -0.48 -2.62"]}, "Bader_charges_and_volumes_in_HSE06": "Zn +0.96 e and 12.5 Å³", "elastic_dipole_eV": {"HSE06": [3.9, 4.5, 13.0, -0.4, 0.7, 0.5], "DD-r²SCAN": [4.0, 4.5, 13.1, -0.4, 0.8, 0.5], "r²SCAN": [3.4, 4.0, 12.9, -0.4, 0.8, 0.5]}, "relaxation_volume_Å3": {"HSE06": 5.7, "DD-r²SCAN": 5.5, "r²SCAN": 5.5}, "relaxation_volume_with_the_Fermi_level_at_the_conduction_band_Å3": {"HSE06": 12.7, "DD-r²SCAN": 12.5, "r²SCAN": 12.2}, "slopes_of_the_formation_energy": {"meV_per_%_of_biaxial_strain": {"(0 0 1)": {"HSE06": -9, "DD-r²SCAN": -11, "r²SCAN": -3}}, "meV_per_%_of_strain_under_uniaxial_stress": {"[1 0 0], [0 1 0]": {"HSE06": 0, "DD-r²SCAN": 0, "r²SCAN": 3}, "[1 1 0]": {"HSE06": -10, "DD-r²SCAN": -11, "r²SCAN": -8}}}}, {"charge": 0, "net_spin_μB": 0, "structure_in_HSE06": {"point_group_within_0.1_Å": "m", "in_words": "One Zn has 3 N at 2.00 to 2.02 Å, and lies on a site of Al, which in the perfect crystal has 4 neighbours at a mean 1.89 Å. A site of N, which in the perfect crystal has 4 neighbours at a mean 1.89 Å, is empty, with 1 Zn at 1.82 Å and 3 Al at 1.90 to 1.96 Å from its middle.", "nearest_atoms_Å": ["Zn -0.75 0.43 0.29", "Al 0.74 -2.24 0.30", "Al 2.31 0.48 0.30", "Al 0.74 -0.42 -2.24", "N -0.79 2.34 -0.32", "N -2.42 -0.49 -0.32", "N -0.79 0.45 2.31"]}, "elastic_dipole_eV": {"HSE06": [0.7, 1.3, 2.0, -0.3, 0.6, 0.5], "DD-r²SCAN": [0.7, 1.3, 1.9, -0.4, 0.7, 0.5], "r²SCAN": [0.0, 0.8, 1.7, -0.5, 0.8, 0.7]}, "relaxation_volume_Å3": {"HSE06": 1.0, "DD-r²SCAN": 1.0, "r²SCAN": 0.7}, "slopes_of_the_formation_energy": {"meV_per_%_of_biaxial_strain": {"(0 0 1)": {"HSE06": -9, "DD-r²SCAN": -9, "r²SCAN": 1}}, "meV_per_%_of_strain_under_uniaxial_stress": {"[1 0 0], [0 1 0]": {"HSE06": 0, "DD-r²SCAN": 1, "r²SCAN": 5}, "[1 1 0]": {"HSE06": -10, "DD-r²SCAN": -11, "r²SCAN": -10}}}}], "levels": [{"transition": "(+2/+1)", "above_the_valence_band_eV": {"HSE06": 1.38, "DD-r²SCAN": 1.78, "r²SCAN": 0.76}, "growth_of_its_distance_from_the_valence_band_meV_per_GPa": {"HSE06": -29, "DD-r²SCAN": -28, "r²SCAN": -30}, "growth_of_its_distance_from_the_conduction_band_meV_per_GPa": {"HSE06": 73, "DD-r²SCAN": 72, "r²SCAN": 72}}, {"transition": "(+1/0)", "above_the_valence_band_eV": {"HSE06": 1.44, "DD-r²SCAN": 1.97, "r²SCAN": 0.93}, "growth_of_its_distance_from_the_valence_band_meV_per_GPa": {"HSE06": -29, "DD-r²SCAN": -28, "r²SCAN": -30}, "growth_of_its_distance_from_the_conduction_band_meV_per_GPa": {"HSE06": 73, "DD-r²SCAN": 72, "r²SCAN": 72}}], "agreement_of_the_methods": "Each of the defect's volumes and slopes has 3 methods. Of the 15 that aren't close to zero, they differ on the sign of 1 (the biaxial slope for the charge 0 on (0 0 1)), and their range is a median 6% of the largest size. They agree on the order of the charges' volumes.", "series_in_HSE06": {"hydrostatic_pressure": {"volume_change_%": [-1.5, 0.0, 1.5], "pressure_GPa": [3.27, 0.0, -3.08], "band_gap_eV": [5.761, 5.623, 5.485], "charge_+2": {"change_in_formation_energy_meV": [204, 0, -207], "the_same_at_the_conduction_band_meV": [481, 0, -482], "mean_distance_from_Zn_to_its_3_nearest_N_Å": [1.92, 1.929, 1.938], "mean_distance_from_an_empty_site_of_N_to_its_neighbours_Å": [2.341, 2.366, 2.39]}, "charge_+1": {"change_in_formation_energy_meV": [109, 0, -117], "the_same_at_the_conduction_band_meV": [248, 0, -255], "mean_distance_from_Zn_to_its_3_nearest_N_Å": [1.949, 1.957, 1.965], "mean_distance_from_an_empty_site_of_N_to_its_neighbours_Å": [2.09, 2.117, 2.142]}, "charge_0": {"change_in_formation_energy_meV": [15, 0, -26], "mean_distance_from_Zn_to_its_3_nearest_N_Å": [2.002, 2.009, 2.017], "mean_distance_from_an_empty_site_of_N_to_its_neighbours_Å": [1.872, 1.894, 1.917]}, "(+2/+1)_above_the_valence_band_eV": [1.286, 1.381, 1.471], "(+1/0)_above_the_valence_band_eV": [1.344, 1.438, 1.529]}, "biaxial_strain_on_(0 0 1)": {"strain_%": [-2.0, -1.0, 0.0, 1.0, 2.0], "stress_GPa": [-10.51, -5.05, 0.0, 4.65, 8.92], "volume_change_per_unit_strain": 1.42, "band_gap_eV": [6.014, 5.84, 5.623, 5.405, 5.189], "rise_of_the_valence_top_beyond_its_mean_slope_meV": [28, -2, 0, -4, -15], "charge_+2": {"change_in_formation_energy_meV": [64, 14, 0, -55, -147], "the_same_at_the_conduction_band_meV": [847, 449, 0, -490, -1014], "mean_distance_from_Zn_to_its_3_nearest_N_Å": [1.914, 1.922, 1.929, 1.937, 1.945], "mean_distance_from_an_empty_site_of_N_to_its_neighbours_Å": [2.317, 2.342, 2.366, 2.389, 2.411]}, "charge_+1": {"change_in_formation_energy_meV": [-13, -7, 0, -28, -89], "the_same_at_the_conduction_band_meV": [378, 210, 0, -245, -522], "mean_distance_from_Zn_to_its_3_nearest_N_Å": [1.944, 1.95, 1.957, 1.965, 1.972], "mean_distance_from_an_empty_site_of_N_to_its_neighbours_Å": [2.061, 2.089, 2.117, 2.145, 2.177]}, "charge_0": {"change_in_formation_energy_meV": [-32, -4, 0, -20, -62], "mean_distance_from_Zn_to_its_3_nearest_N_Å": [1.998, 2.004, 2.009, 2.015, 2.021], "mean_distance_from_an_empty_site_of_N_to_its_neighbours_Å": [1.852, 1.872, 1.894, 1.917, 1.94]}, "(+2/+1)_above_the_valence_band_eV": [1.303, 1.359, 1.381, 1.408, 1.439], "(+1/0)_above_the_valence_band_eV": [1.42, 1.442, 1.438, 1.446, 1.465]}, "uniaxial_stress_along_[1 0 0]_unless_another_is_named": {"strain_%": [-1.0, 0.0, 1.0], "stress_GPa": [-3.53, 0.0, 3.35], "volume_change_per_unit_strain": 0.51, "band_gap_eV": [5.698, 5.623, 5.544], "charge_+2": {"direction": ["[1 0 0]", null, "[1 1 0]"], "change_in_formation_energy_meV": [-2, 0, -34], "the_same_at_the_conduction_band_meV": [148, 0, -191], "mean_distance_from_Zn_to_its_3_nearest_N_Å": [1.927, 1.929, 1.933], "mean_distance_from_an_empty_site_of_N_to_its_neighbours_Å": [2.357, 2.366, 2.374]}, "charge_+1": {"direction": ["[1 0 0]", null, "[1 1 0]"], "change_in_formation_energy_meV": [-6, 0, -16], "the_same_at_the_conduction_band_meV": [70, 0, -95], "mean_distance_from_Zn_to_its_3_nearest_N_Å": [1.956, 1.957, 1.963], "mean_distance_from_an_empty_site_of_N_to_its_neighbours_Å": [2.106, 2.117, 2.125]}, "charge_0": {"direction": ["[1 0 0]", null, "[1 1 0]"], "change_in_formation_energy_meV": [-4, 0, -14], "mean_distance_from_Zn_to_its_3_nearest_N_Å": [2.01, 2.009, 2.016], "mean_distance_from_an_empty_site_of_N_to_its_neighbours_Å": [1.886, 1.894, 1.9]}, "(+2/+1)_above_the_valence_band_eV": [1.377, 1.381, 1.398], "(+1/0)_above_the_valence_band_eV": [1.44, 1.438, 1.441]}}, "run_times": ["HSE06 relaxation and search for lower states of the perfect supercell, in the DFT code (300 atoms): 30 s on one H100.", "HSE06 relaxation and search for lower states, in the DFT code, 3 runs (299 atoms): 29 to 34 s each on one H100.", "HSE06 relaxations and searches for lower states under strain of the perfect supercell, in the DFT code, 4 runs (300 atoms): 50 to 97 s each on one H200.", "HSE06 relaxations and searches for lower states under strain, in the DFT code, 3 runs (299 atoms): 177 to 193 s each on one H100.", "DD-r²SCAN relaxation and search for lower states of the perfect supercell, in the DFT code (300 atoms): 43 s on one H200.", "DD-r²SCAN relaxation and search for lower states, in the DFT code, 3 runs (299 atoms): 42 to 47 s each on one H100.", "r²SCAN relaxation and search for lower states of the perfect supercell, in the DFT code (300 atoms): 66 s on 16 vCPUs (AMD EPYC).", "r²SCAN relaxation and search for lower states, in the DFT code, 3 runs (299 atoms): 116 to 324 s each on 16 vCPUs (AMD EPYC, Intel Xeon)."]}